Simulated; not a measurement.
{"series": "Reactions with SiH3N(CH3)2 in the gas: exchange of ligands, by its Si–N(CH3)2, at a precursor's I", "what_changes": "the precursor, which may be a fragment of one or the product of its earlier exchanges, and may never have been made", "about": "These values are gathered from the members' own records, and the series may have further members that aren't given here. A pair of members is compared in the methods that have both. The methods disagree on it if two put it in opposite orders, each by more than any stated margin, and it's otherwise too close to tell if one is within that margin. Signs are counted likewise. A percentage is null where the mean size is within the margin. Agreement between methods doesn't show that they're right.", "quantities": [{"quantity": "the reaction's enthalpy at 298 K, in kJ/mol", "methods_and_checks": ["Single points in def2-TZVPD in PySCF, on ωB97X-D3(BJ) structures (or in a few cases ωB97X-V's) that the learned potential OrbMol-v2 proposed, with harmonic thermal terms. Each is one reaction of free molecules in the gas, which was listed by rule, and the pair may react faster in another way. Against measurements on small molecules, ωB97M-V missed three of our five marks. Its reaction enthalpies are off by 7 kJ/mol on average (8%) in 27 cases with no transition metal, which passed, and by 20 (24%) in 14 with one, which missed. Its 16 rates of abstraction are off threefold on average, which passed. Its 12 other rates are off twentyfold, and their changes between like cases by 106%, which missed. The worst are its only two of transition metals: Ti(NMe2)4 with NH3 is ten million times too slow, for no known reason, and Fe(CO)4 with H2, which changes spin, 20,000 times too fast. Its 20 activation energies are off by 7 kJ/mol (42%), which missed. In that order CCSD(T), which lacks that Ti case, is off by 6%, 16%, elevenfold, eightfold and 21%. Four more cases have no calculated rate. Nearly all the rates are of silanes and germanes, and none is of Mo, W, Ru, Rh or Ir, nor of an exchange between centres, a silylation, an addition to an oxo or a transfer of O."], "members": [{"member": "CuI + SiH3N(CH3)2 → Cu(N(CH3)2) + SiH3I", "note": "Its own record has doubts.", "ωB97M-V": 167.0, "PW6B95-D3(BJ)": 162.6, "PBE0-D3(BJ)": 157.6, "r²SCAN-D4": 139.8}, {"member": "HfI4 + SiH3N(CH3)2 → Hf(N(CH3)2)I3 + SiH3I", "ωB97M-V": 10.6, "PW6B95-D3(BJ)": 15.7, "PBE0-D3(BJ)": 11.2, "r²SCAN-D4": 11.5}, {"member": "MoI4 + SiH3N(CH3)2 → Mo(N(CH3)2)I3 + SiH3I (MoI4 as a triplet) (Mo(N(CH3)2)I3 as a triplet)", "ωB97M-V": -18.5, "PW6B95-D3(BJ)": -3.6, "PBE0-D3(BJ)": -13.2, "r²SCAN-D4": -9.0}, {"member": "MoO2I2 + SiH3N(CH3)2 → MoO2(N(CH3)2)I + SiH3I", "ωB97M-V": -21.8, "PW6B95-D3(BJ)": -17.1, "PBE0-D3(BJ)": -23.3, "r²SCAN-D4": -22.1}, {"member": "NbI5 + SiH3N(CH3)2 → Nb(N(CH3)2)I4 + SiH3I", "ωB97M-V": -53.2, "PW6B95-D3(BJ)": -34.5, "PBE0-D3(BJ)": -43.9, "r²SCAN-D4": -42.8}, {"member": "TaI5 + SiH3N(CH3)2 → Ta(N(CH3)2)I4 + SiH3I", "ωB97M-V": -48.9, "PW6B95-D3(BJ)": -34.5, "PBE0-D3(BJ)": -41.5, "r²SCAN-D4": -41.6}, {"member": "TiI4 + SiH3N(CH3)2 → Ti(N(CH3)2)I3 + SiH3I", "note": "Its own record has doubts.", "ωB97M-V": -15.9, "PBE0-D3(BJ)": -10.9, "r²SCAN-D4": -6.2}], "agreement": {"margin": 4.0, "all methods": {"on_each_member's_sign": {"agree": 6, "disagree": 0, "too_close_to_tell": 1}, "on_each_pair's_order": {"agree": 18, "disagree": 0, "too_close_to_tell": 3}}, "PBE0-D3(BJ) against ωB97M-V": {"on_each_member's_sign": {"agree": 7, "disagree": 0}, "on_each_pair's_order": {"agree": 18, "disagree": 0, "too_close_to_tell": 3}, "mean_difference": 2.39, "mean_absolute_difference_as_percent_of_the_mean_size": 11.5, "mean_absolute_difference_in_changes_between_members_as_percent_of_their_mean_size": 10.0}, "r²SCAN-D4 against ωB97M-V": {"on_each_member's_sign": {"agree": 7, "disagree": 0}, "on_each_pair's_order": {"agree": 18, "disagree": 0, "too_close_to_tell": 3}, "mean_difference": 1.47, "mean_absolute_difference_as_percent_of_the_mean_size": 19.4, "mean_absolute_difference_in_changes_between_members_as_percent_of_their_mean_size": 18.0}, "PW6B95-D3(BJ) against ωB97M-V": {"on_each_member's_sign": {"agree": 5, "disagree": 0, "too_close_to_tell": 1}, "on_each_pair's_order": {"agree": 13, "disagree": 0, "too_close_to_tell": 2}, "mean_difference": 8.9, "mean_absolute_difference_as_percent_of_the_mean_size": 19.4, "mean_absolute_difference_in_changes_between_members_as_percent_of_their_mean_size": 12.1}}}, {"quantity": "the enthalpy of the fastest path's highest saddle over the free reactants at 298 K, in kJ/mol", "methods_and_checks": ["Single points in def2-TZVPD in PySCF, on ωB97X-D3(BJ) structures (or in a few cases ωB97X-V's) that the learned potential OrbMol-v2 proposed, with harmonic thermal terms. Each is one reaction of free molecules in the gas, which was listed by rule, and the pair may react faster in another way. Against measurements on small molecules, ωB97M-V missed three of our five marks. Its reaction enthalpies are off by 7 kJ/mol on average (8%) in 27 cases with no transition metal, which passed, and by 20 (24%) in 14 with one, which missed. Its 16 rates of abstraction are off threefold on average, which passed. Its 12 other rates are off twentyfold, and their changes between like cases by 106%, which missed. The worst are its only two of transition metals: Ti(NMe2)4 with NH3 is ten million times too slow, for no known reason, and Fe(CO)4 with H2, which changes spin, 20,000 times too fast. Its 20 activation energies are off by 7 kJ/mol (42%), which missed. In that order CCSD(T), which lacks that Ti case, is off by 6%, 16%, elevenfold, eightfold and 21%. Four more cases have no calculated rate. Nearly all the rates are of silanes and germanes, and none is of Mo, W, Ru, Rh or Ir, nor of an exchange between centres, a silylation, an addition to an oxo or a transfer of O."], "members": [{"member": "HfI4 + SiH3N(CH3)2 → Hf(N(CH3)2)I3 + SiH3I", "ωB97M-V": 30.3, "PW6B95-D3(BJ)": 25.2, "PBE0-D3(BJ)": 26.6, "r²SCAN-D4": 42.2}, {"member": "MoI4 + SiH3N(CH3)2 → Mo(N(CH3)2)I3 + SiH3I (MoI4 as a triplet) (Mo(N(CH3)2)I3 as a triplet)", "ωB97M-V": 17.6, "PW6B95-D3(BJ)": 18.4, "PBE0-D3(BJ)": 15.4, "r²SCAN-D4": 36.7}, {"member": "MoO2I2 + SiH3N(CH3)2 → MoO2(N(CH3)2)I + SiH3I", "ωB97M-V": 34.6, "PW6B95-D3(BJ)": 33.9, "PBE0-D3(BJ)": 30.4, "r²SCAN-D4": 40.4}, {"member": "NbI5 + SiH3N(CH3)2 → Nb(N(CH3)2)I4 + SiH3I", "ωB97M-V": 41.0, "PW6B95-D3(BJ)": 30.4, "PBE0-D3(BJ)": 38.6, "r²SCAN-D4": 58.2}, {"member": "TaI5 + SiH3N(CH3)2 → Ta(N(CH3)2)I4 + SiH3I", "ωB97M-V": 30.2, "PW6B95-D3(BJ)": 20.8, "PBE0-D3(BJ)": 29.6, "r²SCAN-D4": 49.2}, {"member": "TiI4 + SiH3N(CH3)2 → Ti(N(CH3)2)I3 + SiH3I", "note": "Its own record has doubts.", "ωB97M-V": 51.9, "PBE0-D3(BJ)": 43.5, "r²SCAN-D4": 64.3}], "agreement": {"margin": 4.0, "all methods": {"on_each_member's_sign": {"agree": 6, "disagree": 0}, "on_each_pair's_order": {"agree": 9, "disagree": 2, "too_close_to_tell": 4}}, "PBE0-D3(BJ) against ωB97M-V": {"on_each_member's_sign": {"agree": 6, "disagree": 0}, "on_each_pair's_order": {"agree": 12, "disagree": 0, "too_close_to_tell": 3}, "mean_difference": -3.58, "mean_absolute_difference_as_percent_of_the_mean_size": 10.5, "mean_absolute_difference_in_changes_between_members_as_percent_of_their_mean_size": 22.2}, "r²SCAN-D4 against ωB97M-V": {"on_each_member's_sign": {"agree": 6, "disagree": 0}, "on_each_pair's_order": {"agree": 11, "disagree": 1, "too_close_to_tell": 3}, "mean_difference": 14.2, "mean_absolute_difference_as_percent_of_the_mean_size": 41.5, "mean_absolute_difference_in_changes_between_members_as_percent_of_their_mean_size": 44.5}, "PW6B95-D3(BJ) against ωB97M-V": {"on_each_member's_sign": {"agree": 5, "disagree": 0}, "on_each_pair's_order": {"agree": 7, "disagree": 0, "too_close_to_tell": 3}, "mean_difference": -5.0, "mean_absolute_difference_as_percent_of_the_mean_size": 17.3, "mean_absolute_difference_in_changes_between_members_as_percent_of_their_mean_size": 61.5}}}]}